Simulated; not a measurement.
{"material": "amorphous Al₄₉Si₄₁Sc₁₀ oxide", "family": "silicate, aluminate and oxynitride glasses", "design": {"Al": 49, "Mg": 0, "Sr": 0, "La": 0, "Y": 0, "Sc": 10, "Ta": 0, "Ti": 0, "nitrogen": 0}, "nominal_atomic_percent": {"Al": 18.11, "Si": 15.16, "Sc": 3.7, "O": 63.03}, "method": "One small cell of this glass, which a learned potential quenched from the melt. r²SCAN in the DFT code relaxed the atoms without spin, in a cell whose volume the potential had set, and HSE06 was run on the result. A gap lies between a cell's highest filled and lowest empty levels at Γ, so tail and defect states count. The formation energy is from the elements' crystals and O₂ and N₂ molecules, with no correction. The quench is many orders of magnitude faster than any real melt's, and the glass has no hydrogen or pores, so a deposited film may be denser or lighter. This composition may crystallise or unmix when it is really melted.", "check_against_measurements": "None of these values has been checked against measurements.", "atoms_in_the_cell": {"Al": 15, "O": 51, "Sc": 3, "Si": 12}, "shows_crystalline_order": false, "formation_energy_ev_per_atom": -3.049, "r2scan_gap_ev": 3.316, "hse06_gap_ev": 4.701, "relaxation": {"converged": true, "steps": 9, "energy_change_ev": -0.134, "largest_force_left_ev_per_angstrom": 0.027}, "structure_from_the_learned_potential": {"cubic_cell_side_angstrom": 10.169, "positions_angstrom": {"Al": [[8.191, 2.394, 5.28], [1.613, 8.113, 0.234], [6.128, 3.485, 8.899], [8.203, 7.676, 3.006], [1.978, 0.443, 2.243], [0.254, 9.356, 6.809], [9.789, 0.092, 4.005], [2.684, 10.148, 5.492], [8.861, 7.533, 9.86], [4.267, 5.932, 9.088], [3.208, 4.152, 4.203], [3.836, 0.226, 0.066], [0.439, 2.988, 3.077], [3.495, 2.865, 0.551], [4.319, 1.403, 3.301]], "O": [[0.36, 9.776, 2.514], [5.746, 2.634, 7.383], [3.591, 1.427, 1.65], [3.386, 5.729, 3.252], [5.917, 5.269, 8.816], [2.729, 1.708, 9.543], [7.632, 3.949, 4.863], [10.115, 4.534, 2.423], [7.918, 0.82, 1.554], [8.536, 6.07, 6.17], [9.03, 6.357, 8.537], [6.224, 0.023, 7.584], [7.87, 3.312, 9.081], [0.466, 7.651, 6.847], [7.477, 8.317, 8.958], [8.182, 9.333, 4.122], [10.133, 8.735, 10.094], [7.254, 8.511, 1.785], [0.75, 5.061, 7.066], [9.86, 7.137, 3.328], [8.362, 0.714, 9.051], [8.958, 6.528, 1.1], [1.731, 3.271, 4.146], [5.075, 3.062, 10.162], [4.17, 0.861, 5.987], [0.845, 9.957, 5.251], [2.039, 2.84, 7.214], [4.644, 7.233, 7.783], [2.971, 0.276, 3.754], [9.37, 1.857, 4.047], [7.286, 6.411, 3.753], [1.37, 0.288, 7.67], [3.1, 8.554, 6.302], [3.889, 9.72, 8.636], [1.502, 6.6, 1.398], [5.489, 10.1, 0.552], [2.502, 9.467, 0.922], [0.196, 2.165, 9.086], [6.754, 1.098, 5.367], [5.869, 0.261, 3.142], [4.484, 3.001, 3.867], [2.647, 4.195, 1.23], [8.874, 2.212, 6.854], [3.998, 6.386, 0.599], [8.688, 9.495, 6.921], [5.739, 8.615, 5.112], [3.063, 4.876, 8.452], [6.085, 5.908, 5.97], [3.17, 5.008, 5.829], [0.875, 1.846, 1.764], [2.364, 7.636, 8.895]], "Sc": [[9.679, 0.553, 0.807], [6.922, 6.561, 7.757], [4.462, 7.022, 5.54]], "Si": [[2.283, 4.462, 7.118], [7.656, 9.725, 8.117], [8.829, 2.225, 8.443], [3.425, 8.395, 7.938], [9.891, 6.284, 7.128], [10.154, 6.097, 2.137], [7.412, 5.509, 5.054], [6.631, 9.792, 4.517], [5.555, 1.22, 6.692], [6.652, 10.004, 1.616], [1.623, 1.751, 8.331], [2.998, 5.7, 1.661]]}}, "structure_relaxed_by_dft": {"cubic_cell_side_angstrom": 10.169, "positions_angstrom": {"Al": [[8.187, 2.384, 5.266], [1.605, 8.122, 0.246], [6.167, 3.463, 8.932], [8.2, 7.614, 2.925], [1.985, 0.458, 2.245], [0.259, 9.338, 6.786], [9.763, 0.079, 3.974], [2.67, 10.169, 5.512], [8.849, 7.551, 9.891], [4.298, 5.87, 9.101], [3.199, 4.145, 4.202], [3.843, 0.233, 0.08], [0.441, 3.005, 3.066], [3.465, 2.883, 0.531], [4.328, 1.439, 3.286]], "O": [[0.36, 9.788, 2.489], [5.783, 2.589, 7.427], [3.59, 1.442, 1.639], [3.365, 5.721, 3.24], [5.973, 5.264, 8.806], [2.745, 1.704, 9.502], [7.611, 3.946, 4.892], [10.101, 4.563, 2.45], [7.953, 0.817, 1.547], [8.527, 6.042, 6.215], [9.046, 6.38, 8.556], [6.225, 10.147, 7.564], [7.911, 3.306, 9.091], [0.473, 7.634, 6.805], [7.463, 8.312, 8.989], [8.16, 9.337, 4.108], [10.125, 8.748, 10.1], [7.204, 8.518, 1.793], [0.759, 5.051, 7.083], [9.861, 7.141, 3.378], [8.334, 0.719, 9.054], [8.919, 6.607, 1.187], [1.723, 3.274, 4.145], [5.044, 3.147, 10.162], [4.143, 0.884, 6.041], [0.827, 9.943, 5.223], [2.052, 2.84, 7.179], [4.598, 7.192, 7.791], [2.979, 0.317, 3.769], [9.363, 1.848, 4.036], [7.295, 6.391, 3.754], [1.427, 0.285, 7.595], [3.11, 8.551, 6.314], [3.91, 9.684, 8.664], [1.486, 6.607, 1.398], [5.526, 0.011, 0.522], [2.5, 9.478, 0.921], [0.207, 2.121, 9.05], [6.735, 1.083, 5.366], [5.868, 0.294, 3.12], [4.487, 3.017, 3.876], [2.623, 4.186, 1.252], [8.872, 2.187, 6.839], [3.978, 6.375, 0.585], [8.702, 9.448, 6.959], [5.695, 8.62, 5.045], [3.077, 4.842, 8.46], [6.098, 5.931, 5.987], [3.181, 5.023, 5.829], [0.881, 1.857, 1.759], [2.3, 7.655, 8.885]], "Sc": [[9.704, 0.583, 0.793], [6.983, 6.542, 7.762], [4.466, 7.024, 5.565]], "Si": [[2.296, 4.466, 7.113], [7.655, 9.713, 8.137], [8.836, 2.207, 8.427], [3.406, 8.381, 7.957], [9.903, 6.283, 7.141], [10.158, 6.118, 2.173], [7.418, 5.508, 5.06], [6.62, 9.795, 4.488], [5.561, 1.201, 6.703], [6.658, 10.027, 1.606], [1.643, 1.742, 8.291], [2.987, 5.689, 1.654]]}}, "run_times": ["a learned potential's quench at 7 K/ps in LAMMPS, 4 melts to a run, 4 runs (403 atoms): 3,317 to 4,149 s each on 4 vCPUs (AMD EPYC, Intel Xeon).", "a learned potential's quench of 6 small cells in LAMMPS (81 atoms): 198 s on 4 vCPUs (Intel Xeon).", "r²SCAN relaxation, 6 runs (81 to 84 atoms): 27 to 55 s each on 16 vCPUs (AMD EPYC, Intel Xeon).", "r²SCAN single point, 6 runs (81 to 84 atoms): 6 to 19 s each on 16 vCPUs (AMD EPYC, Intel Xeon).", "HSE06 single point, 6 runs (81 to 84 atoms): 14 to 33 s each on 16 vCPUs (AMD EPYC, Intel Xeon)."]}